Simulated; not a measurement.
{"series": "Ag clusters on Ir(111)", "what_changes": "the number of atoms", "about": "These values are gathered from the members' own records, and the series may have further members that aren't given here. A pair of members is compared in the methods that have both. The methods disagree on it if two put it in opposite orders, each by more than any stated margin, and it's otherwise too close to tell if one is within that margin. Signs are counted likewise. A percentage is null where the mean size is within the margin. Agreement between methods doesn't show that they're right.", "quantities": [{"quantity": "binding of the last atom, against a lone adatom, in eV", "methods_and_checks": ["Slab DFT in our DFT code, on the lowest flat and heaped clusters that a search with learned potentials and DFT found. Each semilocal method relaxed those, and any hybrid's or VASP's values are single points. A positive binding is a gain. One that breaks or much stretches a bond of the slab counts as reacted, and is used only where no other was found, or where most clusters react. A cluster is heaped if an atom sits on top of others, or stands over 1.2 Å above one and clearly further from the slab, so an upright one counts. Any other is called flat, and can be tilted, puckered or even three-dimensional. Either may be a saddle. This method missed our own marks against measurements. In r²SCAN+rVV10, dimers' binding on metals had a median error of 47% (0.09 eV; always guessing the measured median gives 34%), too strong in 6 of 14, with the right sign in 10 of 11 changes over 0.1 eV. Lone atoms' binding, nearly all on metals, had a median error of 26% (0.53 eV; always guessing the measured median gives 15%), too strong in 21 of 26, with the right sign in 48 of 62 changes over 0.1 eV. Whether the flat cluster of six is the lower gave the observed wetting in 50 of 59 pairs, and wrongly said 'wets' in 9 and 'does not wet' in 0, while guessing that metals alone are wetted gets 50. No nitride, silica or passivated face was among these. The search can miss a form's lowest cluster, and the slab, its mesh or a sheet's cell can be too small. A search of twice the effort from another seed, on 25 random pairs whose surface mostly stays intact, ended over 0.1 eV lower for 8 of 129 structures and as much higher for 1 (by at most 1.2 eV, or 11% of that one's binding against free atoms). It found 6 forms that the first hadn't, and missed 3. With a denser mesh (and a metal one layer thicker) or a wider sheet, the binding per atom of 12 clusters of four against free atoms moved by at most 0.09 eV (2%). Heaped less flat moved by at most 0.11 eV (10% of its mean size), but for one case whose new search missed the lowest heap, by 2.0 eV."], "members": [{"member": "2 atoms", "r²SCAN+rVV10": 0.09, "RPBE": 0.01, "PBEsol": 0.1}, {"member": "3 atoms", "r²SCAN+rVV10": 0.25, "RPBE": 0.09, "PBEsol": 0.25}, {"member": "4 atoms", "r²SCAN+rVV10": 0.2, "RPBE": 0.03, "PBEsol": 0.2}, {"member": "5 atoms", "r²SCAN+rVV10": 0.26, "RPBE": 0.07, "PBEsol": 0.27}, {"member": "6 atoms", "r²SCAN+rVV10": 0.27, "RPBE": 0.07, "PBEsol": 0.28}], "agreement": {"margin": 0.05, "all methods": {"on_each_member's_sign": {"agree": 3, "disagree": 0, "too_close_to_tell": 2}, "on_each_pair's_order": {"agree": 3, "disagree": 0, "too_close_to_tell": 7}}, "RPBE against r²SCAN+rVV10": {"on_each_member's_sign": {"agree": 3, "disagree": 0, "too_close_to_tell": 2}, "on_each_pair's_order": {"agree": 3, "disagree": 0, "too_close_to_tell": 7}, "mean_difference": -0.16, "mean_absolute_difference_as_percent_of_the_mean_size": 74.8, "mean_absolute_difference_in_changes_between_members_as_percent_of_their_mean_size": 64.3}, "PBEsol against r²SCAN+rVV10": {"on_each_member's_sign": {"agree": 5, "disagree": 0}, "on_each_pair's_order": {"agree": 6, "disagree": 0, "too_close_to_tell": 4}, "mean_difference": 0.006, "mean_absolute_difference_as_percent_of_the_mean_size": 2.8, "mean_absolute_difference_in_changes_between_members_as_percent_of_their_mean_size": 7.1}}}, {"quantity": "energy per atom over the bulk metal, in eV", "methods_and_checks": ["Slab DFT in our DFT code, on the lowest flat and heaped clusters that a search with learned potentials and DFT found. Each semilocal method relaxed those, and any hybrid's or VASP's values are single points. A positive binding is a gain. One that breaks or much stretches a bond of the slab counts as reacted, and is used only where no other was found, or where most clusters react. A cluster is heaped if an atom sits on top of others, or stands over 1.2 Å above one and clearly further from the slab, so an upright one counts. Any other is called flat, and can be tilted, puckered or even three-dimensional. Either may be a saddle. This method missed our own marks against measurements. In r²SCAN+rVV10, dimers' binding on metals had a median error of 47% (0.09 eV; always guessing the measured median gives 34%), too strong in 6 of 14, with the right sign in 10 of 11 changes over 0.1 eV. Lone atoms' binding, nearly all on metals, had a median error of 26% (0.53 eV; always guessing the measured median gives 15%), too strong in 21 of 26, with the right sign in 48 of 62 changes over 0.1 eV. Whether the flat cluster of six is the lower gave the observed wetting in 50 of 59 pairs, and wrongly said 'wets' in 9 and 'does not wet' in 0, while guessing that metals alone are wetted gets 50. No nitride, silica or passivated face was among these. The search can miss a form's lowest cluster, and the slab, its mesh or a sheet's cell can be too small. A search of twice the effort from another seed, on 25 random pairs whose surface mostly stays intact, ended over 0.1 eV lower for 8 of 129 structures and as much higher for 1 (by at most 1.2 eV, or 11% of that one's binding against free atoms). It found 6 forms that the first hadn't, and missed 3. With a denser mesh (and a metal one layer thicker) or a wider sheet, the binding per atom of 12 clusters of four against free atoms moved by at most 0.09 eV (2%). Heaped less flat moved by at most 0.11 eV (10% of its mean size), but for one case whose new search missed the lowest heap, by 2.0 eV."], "members": [{"member": "2 atoms", "r²SCAN+rVV10": 0.17, "RPBE": -0.03, "PBEsol": 0.18}, {"member": "3 atoms", "r²SCAN+rVV10": 0.1, "RPBE": -0.06, "PBEsol": 0.11}, {"member": "4 atoms", "r²SCAN+rVV10": 0.08, "RPBE": -0.06, "PBEsol": 0.09}, {"member": "5 atoms", "r²SCAN+rVV10": 0.05, "RPBE": -0.06, "PBEsol": 0.06}, {"member": "6 atoms", "r²SCAN+rVV10": 0.03, "RPBE": -0.07, "PBEsol": 0.04}], "agreement": {"margin": 0.04, "all methods": {"on_each_member's_sign": {"agree": 0, "disagree": 3, "too_close_to_tell": 2}, "on_each_pair's_order": {"agree": 0, "disagree": 0, "too_close_to_tell": 10}}, "RPBE against r²SCAN+rVV10": {"on_each_member's_sign": {"agree": 0, "disagree": 3, "too_close_to_tell": 2}, "on_each_pair's_order": {"agree": 0, "disagree": 0, "too_close_to_tell": 10}, "mean_difference": -0.142, "mean_absolute_difference_as_percent_of_the_mean_size": 165.1, "mean_absolute_difference_in_changes_between_members_as_percent_of_their_mean_size": 75.8}, "PBEsol against r²SCAN+rVV10": {"on_each_member's_sign": {"agree": 4, "disagree": 0, "too_close_to_tell": 1}, "on_each_pair's_order": {"agree": 7, "disagree": 0, "too_close_to_tell": 3}, "mean_difference": 0.01, "mean_absolute_difference_as_percent_of_the_mean_size": 11.6, "mean_absolute_difference_in_changes_between_members_as_percent_of_their_mean_size": 0.0}}}, {"quantity": "heaped less flat, for the whole cluster (positive if flat is lower), in eV", "methods_and_checks": ["Slab DFT in our DFT code, on the lowest flat and heaped clusters that a search with learned potentials and DFT found. Each semilocal method relaxed those, and any hybrid's or VASP's values are single points. A positive binding is a gain. One that breaks or much stretches a bond of the slab counts as reacted, and is used only where no other was found, or where most clusters react. A cluster is heaped if an atom sits on top of others, or stands over 1.2 Å above one and clearly further from the slab, so an upright one counts. Any other is called flat, and can be tilted, puckered or even three-dimensional. Either may be a saddle. This method missed our own marks against measurements. In r²SCAN+rVV10, dimers' binding on metals had a median error of 47% (0.09 eV; always guessing the measured median gives 34%), too strong in 6 of 14, with the right sign in 10 of 11 changes over 0.1 eV. Lone atoms' binding, nearly all on metals, had a median error of 26% (0.53 eV; always guessing the measured median gives 15%), too strong in 21 of 26, with the right sign in 48 of 62 changes over 0.1 eV. Whether the flat cluster of six is the lower gave the observed wetting in 50 of 59 pairs, and wrongly said 'wets' in 9 and 'does not wet' in 0, while guessing that metals alone are wetted gets 50. No nitride, silica or passivated face was among these. The search can miss a form's lowest cluster, and the slab, its mesh or a sheet's cell can be too small. A search of twice the effort from another seed, on 25 random pairs whose surface mostly stays intact, ended over 0.1 eV lower for 8 of 129 structures and as much higher for 1 (by at most 1.2 eV, or 11% of that one's binding against free atoms). It found 6 forms that the first hadn't, and missed 3. With a denser mesh (and a metal one layer thicker) or a wider sheet, the binding per atom of 12 clusters of four against free atoms moved by at most 0.09 eV (2%). Heaped less flat moved by at most 0.11 eV (10% of its mean size), but for one case whose new search missed the lowest heap, by 2.0 eV."], "members": [{"member": "3 atoms", "r²SCAN+rVV10": 1.28, "RPBE": 0.71, "PBEsol": 1.2}, {"member": "4 atoms", "r²SCAN+rVV10": 0.69, "RPBE": 0.3, "PBEsol": 0.6}, {"member": "5 atoms", "r²SCAN+rVV10": 0.6, "RPBE": 0.3, "PBEsol": 0.56}, {"member": "6 atoms", "r²SCAN+rVV10": 0.57, "RPBE": 0.35, "PBEsol": 0.56}], "agreement": {"margin": 0.05, "all methods": {"on_each_member's_sign": {"agree": 4, "disagree": 0}, "on_each_pair's_order": {"agree": 3, "disagree": 0, "too_close_to_tell": 3}}, "RPBE against r²SCAN+rVV10": {"on_each_member's_sign": {"agree": 4, "disagree": 0}, "on_each_pair's_order": {"agree": 3, "disagree": 0, "too_close_to_tell": 3}, "mean_difference": -0.37, "mean_absolute_difference_as_percent_of_the_mean_size": 47.1, "mean_absolute_difference_in_changes_between_members_as_percent_of_their_mean_size": 51.4}, "PBEsol against r²SCAN+rVV10": {"on_each_member's_sign": {"agree": 4, "disagree": 0}, "on_each_pair's_order": {"agree": 3, "disagree": 0, "too_close_to_tell": 3}, "mean_difference": -0.055, "mean_absolute_difference_as_percent_of_the_mean_size": 7.0, "mean_absolute_difference_in_changes_between_members_as_percent_of_their_mean_size": 12.6}}}]}